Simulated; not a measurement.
{"series": "Adsorption of Cl on H-ended (100) faces", "what_changes": "the semiconductor", "about": "These values are gathered from the members' own records, and the series may have further members that aren't given here. A pair of members is compared in the methods that have both. The methods disagree on it if two put it in opposite orders, each by more than any stated margin, and it's otherwise too close to tell if one is within that margin. Signs are counted likewise. A percentage is null where the mean size is within the margin. Agreement between methods doesn't show that they're right.", "quantities": [{"quantity": "adsorption energy, in eV", "methods_and_checks": ["Plane-wave PAW DFT, with one adsorbate in a periodic slab's cell. A learned potential proposed the poses, r²SCAN+rVV10 relaxed the best, and the other functionals took its lowest structure, which they relaxed again on metals and left as it was elsewhere, so another form may be lower in them. Each value is for the lowest structure found in which the adsorbate stays whole, counted from the clean slab and the free adsorbate, and is negative for binding. A member that reacted in every start, or in effect in its lowest structure, is missing. Reactions weren't searched for and no barrier was calculated, so a member with no remark on a lower product may be only metastable too. Members can also differ in their cell, as each one's coverage shows, and unlike surfaces in their slab's thickness and in how fully they're ended."], "members": [{"member": "diamond(100)-(2×1), with one H on each dimer atom", "note": "1.0 per nm²; Cl partly bonded to the surface's H at 1.94 Å; its class is unchecked against measurements; its own record has a doubt", "r²SCAN+rVV10": -0.94, "rev-vdW-DF2": -1.03, "RPBE-D3": -0.99, "HSE06-D3": -0.67}, {"member": "Si(100)-(2×1), with one H on each dimer atom", "note": "0.8 per nm²; Cl bonded to the surface's Si at 2.08 Å, with 1 Si–Si bond of the slab opened; its class is unchecked against measurements", "r²SCAN+rVV10": -2.06, "rev-vdW-DF2": -2.01, "RPBE-D3": -1.97, "HSE06-D3": -2.04, "ωB97M-V": -1.9}, {"member": "Si₀.₅Ge₀.₅(100)-(2×1), with one H on each dimer atom", "note": "0.8 per nm²; Cl bonded to the surface's Ge at 2.20 Å, with 1 Ge–Si bond of the slab opened, in effect an addition, in which a Ge–Si bond has opened and an H of the slab has moved to another atom; its class is unchecked against measurements", "r²SCAN+rVV10": -2.25, "rev-vdW-DF2": -2.32, "RPBE-D3": -2.25, "HSE06-D3": -2.24, "ωB97M-V": -2.15}, {"member": "Ge(100)-(2×1), with one H on each dimer atom", "note": "0.8 per nm²; Cl bonded to the surface's Ge at 2.45 Å; this state may have a partly filled band, so its energy may depend more than usual on the coverage; its class is unchecked against measurements; its own record has a doubt", "r²SCAN+rVV10": -1.76, "rev-vdW-DF2": -2.01, "RPBE-D3": -1.84, "HSE06-D3": -1.53}, {"member": "GaAs(100)-(2×2), ending in As dimers with one H each", "note": "0.8 per nm²; Cl bonded to the surface's Ga at 2.43 Å, with 2 As–Ga bonds of the slab opened; its class is unchecked against measurements", "r²SCAN+rVV10": -2.17, "rev-vdW-DF2": -2.2, "RPBE-D3": -2.11, "HSE06-D3": -2.03, "ωB97M-V": -2.11}, {"member": "InP(100)-(2×2), ending in P dimers with one H each", "note": "0.7 per nm²; Cl bonded to the surface's In at 2.74 Å; this state may have a partly filled band, so its energy may depend more than usual on the coverage; its class is unchecked against measurements; its own record has a doubt", "r²SCAN+rVV10": -2.41, "rev-vdW-DF2": -2.49, "RPBE-D3": -2.3, "HSE06-D3": -2.06}], "agreement": {"margin": 0.05, "all methods": {"on_each_member's_sign": {"agree": 6, "disagree": 0}, "on_each_pair's_order": {"agree": 9, "disagree": 1, "too_close_to_tell": 5}}, "rev-vdW-DF2 against r²SCAN+rVV10": {"on_each_member's_sign": {"agree": 6, "disagree": 0}, "on_each_pair's_order": {"agree": 14, "disagree": 0, "too_close_to_tell": 1}, "mean_difference": -0.0783, "mean_absolute_difference_as_percent_of_the_mean_size": 4.9, "mean_absolute_difference_in_changes_between_members_as_percent_of_their_mean_size": 18.9}, "RPBE-D3 against r²SCAN+rVV10": {"on_each_member's_sign": {"agree": 6, "disagree": 0}, "on_each_pair's_order": {"agree": 14, "disagree": 0, "too_close_to_tell": 1}, "mean_difference": 0.0217, "mean_absolute_difference_as_percent_of_the_mean_size": 3.4, "mean_absolute_difference_in_changes_between_members_as_percent_of_their_mean_size": 16.0}, "HSE06-D3 against r²SCAN+rVV10": {"on_each_member's_sign": {"agree": 6, "disagree": 0}, "on_each_pair's_order": {"agree": 11, "disagree": 1, "too_close_to_tell": 3}, "mean_difference": 0.17, "mean_absolute_difference_as_percent_of_the_mean_size": 8.8, "mean_absolute_difference_in_changes_between_members_as_percent_of_their_mean_size": 28.4}, "ωB97M-V against r²SCAN+rVV10": {"on_each_member's_sign": {"agree": 3, "disagree": 0}, "on_each_pair's_order": {"agree": 2, "disagree": 0, "too_close_to_tell": 1}, "mean_difference": 0.107, "mean_absolute_difference_as_percent_of_the_mean_size": 4.9, "mean_absolute_difference_in_changes_between_members_as_percent_of_their_mean_size": 52.6}}}]}